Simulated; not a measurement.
{"material": "Pm-3m NiAl(110) on I-42d MgGeP₂(101)", "family": "metals on semiconductors and insulators", "design": {"substrate": "MgGeP2", "film": "NiAl", "fit": 1}, "method": "One abrupt interface between two stoichiometric slabs in vacuum, at 0 K, with the film strained to the substrate. Indices are on the axes of each space group's standard setting. Each crystal was relaxed beforehand in r²SCAN+rVV10 in VASP. The learned potential PET-MAD ranked its faces and endings, and with D3 chose the arrangement, and but for magnetic metals and some other magnets set the film's thinning and inner displacements and each slab's far face, which DFT holds as they are. r²SCAN+rVV10 in our DFT code (PAW, 480 eV, dipole correction) relaxed up to 6 Å on each side of the interface, and the same atoms of each slab alone, for up to three pairs of endings. The values are those of the pair with the highest work of separation less the cost of its two cuts, which is the potential's less what the bare slabs gain in DFT. Band edges are those of the unstrained bulk crystals in HSE06, plus any spin–orbit shift from r²SCAN in VASP, lined up by the atoms' potentials in each slab's middle, and followed to the interface along any field there.", "check_against_measurements": {"summary": "The barriers were compared with published measurements on 249 pairs, whatever face was measured and with a pair's two barriers related by its measured gap, and were 0.45 eV off for electrons and 0.53 for holes (root mean square), with the largest misses on wide gaps. Their differences between two substrates under one metal beat predicting none, though for electrons only narrowly without the gaps of over 5 eV, but those between two metals on one substrate didn't: they were 0.44 eV off against 0.38, though 70% of those measured at 0.2 eV or more had the right sign. The works were compared with those of 62 pairs, mostly from liquid drops on ceramics or glass and then raised by 28% (the median by which the solid metals' calculated surface energies exceed their liquids' measured surface tensions), and were 0.76 J/m² too high on average, most of all on nitrides, SiC and diamond, and their differences were worse than predicting none (1.04 against 0.54 J/m²). The dipole is unchecked. Where two metals' barriers were calculated to differ by 0.65 eV or more, the measured difference was typically a third of that, so a ranking of metals is the calculation's, and may not hold in real contacts. The 25 electron barriers that were calculated at 0.6 eV or less, with 1.5 eV or more for holes, were 0.5 eV too low on average. About a fifth of the library was added after this comparison: most of its magnets, ordered alloys and semimetals, every crystal of over 24 atoms, and those with Pr, Nd or a noble gas. Eleven electron barriers with those metals, seven of them Cr's, were then 0.77 eV off, or 0.43 without Cr on BN, which was 2.2 eV too low. Three more were stopped unfinished.", "properties": {"electron barrier": {"bar": "missed, with an error in a change of substrate of 0.63 eV, against a bar of 0.40 and 1.31 for predicting no change", "least_change_taken_as_resolved": "0.65 eV"}, "hole barrier": {"bar": "missed, with an error in a change of substrate of 0.80 eV, against a bar of 0.40 and 1.71 for predicting no change", "least_change_taken_as_resolved": "0.8 eV"}}, "failed": {"a barrier's change between two metals on one substrate": "an error of 0.44 eV, against a bar of 0.40 and 0.38 for predicting no change", "work of separation": "an error in a change of 1.04 J/m², against a bar of 0.45 and 0.54 for predicting no change"}}, "known_limit": "Against measurements of liquid metals on crystals with a gap, this method's works of separation did worse than predicting no change. They are those of ideal, clean faces, and can be many times the measured ones, above all on diamond, SiC and nitrides. Our DFT code often warns that a k-mesh, which is shifted off Γ, lacks the crystal's symmetry. For 107 bulk crystals with that warning, the HSE06 gaps were within 0.1 eV of VASP's. Its effect on the slabs is untested.", "warnings": ["Nothing tests how far the two crystals would react in time, or whether this interface could be grown. Other faces, endings or oxygen contents can give very different values."], "caution": "Some of these results are doubtful; see the notes after them.", "substrate": {"formula": "MgGeP2", "space_group": "I-42d", "lattice_lengths_A": [5.746, 5.746, 10.588], "face": "(101)", "cells_in_the_ending": 2, "outer_planes_before_relaxing": "P, Mg₂ at 0.6 Å, P₂ at 1.4 Å, Ge₂ at 1.9 Å", "on_the_relaxed_bare_face": "each element's outermost atom lies at a depth of 0.0 Å for P, 0.7 Å for Mg and 1.4 Å for Ge", "hse06_gap_eV": 2.09, "r2scan_rvv10_gap_without_spin_orbit_coupling_eV": 1.67, "spin_orbit_coupling_included": true, "bare_ionisation_energy_eV": 5.21, "bare_electron_affinity_eV": 3.12}, "film": {"formula": "NiAl", "space_group": "Pm-3m", "lattice_lengths_A": [2.857, 2.857, 2.857], "face": "(110)", "cells_in_the_ending": 1, "outer_planes_before_relaxing": "NiAl, NiAl at 2.0 Å", "on_the_relaxed_bare_face": "each element's outermost atom lies at a depth of 0.0 Å for Al and 0.2 Å for Ni", "note": "The lattice lengths are the unstrained crystal's, and the bare levels the strained film's.", "bare_work_function_eV": 4.92}, "fit": "12 cells of NiAl(110) on 4 of MgGeP₂(101), with [001] along [010], in 138.4 Å² and 272 atoms; the film is strained by +0.5% and −0.6% in the plane and +0.0% along its normal", "values": {"electron_barrier_eV": 0.87, "hole_barrier_eV": 1.21, "work_of_separation_J_per_m2": 1.5, "shortest_distance_across_A": 2.17, "interface_dipole_eV": 0.93}, "standard_errors": {}, "definitions": {"electron_barrier_eV": "The substrate's conduction edge less the Fermi level.", "hole_barrier_eV": "The Fermi level less the substrate's valence edge.", "work_of_separation_J_per_m2": "The energy to part the interface into two relaxed slabs, with the film still strained.", "shortest_distance_across_A": "The shortest distance between an atom of the substrate and one of the film.", "interface_dipole_eV": "How far joining raises the film's levels against the substrate's, from where a common vacuum level puts them."}, "search": ["the learned potential PET-MAD, with D3's dispersion, relaxed 32 placings, and has a work of separation of 1.56 J/m² for this one", "MgGeP₂(101) is made neutral by a partly filled outer plane, and ends, before relaxing and in 2 cells of its face, in P, Mg₂ at 0.6 Å, P₂ at 1.4 Å, Ge₂ at 1.9 Å", "NiAl ends, before relaxing and in one cell of its face, in NiAl, NiAl at 2.0 Å"], "other_endings": [], "bonding": "shortest distance across 2.17 Å (Ni–P, the film's atom first); contacts within 1.17 times their covalent radii and 0.7 Å of both atoms' shortest: Ni–P 7.2 per nm² at 2.17–2.59 Å, Ni–Ge 2.9 per nm² at 2.22–2.62 Å, Al–P 5.8 per nm² at 2.38–2.57 Å, Ni–Mg 3.6 per nm² at 2.51–2.98 Å, Al–Ge 1.4 per nm² at 2.58–2.64 Å, Al–Mg 2.2 per nm² at 2.74–2.99 Å", "structure": {"cell_A": [[-11.491, 0.0, 0.0], [5.746, -12.046, 0.0], [0.0, 0.0, 44.8]], "symbols": "P Mg Mg P P Ge Ge P P Ge Ge P P Mg Mg P P Mg Mg P P Ge Ge P P Ge Ge P P Mg Mg P P Mg Mg P P Ge Ge P P Ge Ge P P Mg Mg P P Mg Mg P P Ge Ge P P Ge Ge P P Mg Mg P P Mg Mg P P Ge Ge P P Ge Ge P P Mg Mg P P Mg Mg P P Ge Ge P P Ge Ge P P Mg Mg P P Mg Mg P P Ge Ge P P Ge Ge P P Mg Mg P P Mg Mg P P Ge Ge P P Ge Ge P P Mg Mg P Ni Al Ni Al Ni Al Ni Al Ni Al Ni Al Ni Al Ni Al Ni Al Ni Al Ni Al Ni Al Ni Al Ni Al Ni Al Ni Al Ni Al Ni Al Ni Al Ni Al Ni Al Ni Al Ni Al Ni Al Ni Al Ni Al Ni Al Ni Al Ni Al Ni Al Ni Al Ni Al Ni Al Ni Al Ni Al Ni Al Ni Al Ni Al Ni Al Ni Al Ni Al Ni Al Ni Al Ni Al Ni Al Ni Al Ni Al Ni Al Ni Al Ni Al Ni Al Ni Al Ni Al Ni Al Ni Al Ni Al Ni Al Ni Al Ni Al Ni Al Ni Al Ni Al Ni Al Ni Al Ni Al Ni Al Ni Al Ni Al Ni Al Ni Al Ni Al Ni Al", "substrate_atoms": 128, "positions_from_the_learned_potential_A": [[-7.82, -3.91, 6.87], [-8.01, -1.38, 7.6], [-2.28, -1.8, 8.04], [-1.0, -10.96, 7.83], [4.36, -11.45, 7.91], [-2.8, -9.29, 8.19], [-6.0, -3.95, 8.52], [-4.69, -1.93, 8.96], [-1.45, -7.52, 9.06], [0.01, -12.0, 9.78], [-2.78, -5.7, 9.71], [-4.18, -9.93, 10.13], [1.39, -10.31, 10.41], [-0.05, -8.29, 11.02], [-2.93, -2.15, 11.05], [-7.06, -0.42, 11.65], [-1.19, -0.3, 11.61], [-2.87, -10.55, 12.3], [2.87, -10.55, 12.3], [-1.44, -8.62, 13.09], [-4.31, -2.59, 13.09], [-2.87, -6.85, 13.57], [-5.75, -0.83, 13.57], [1.26, -11.03, 14.2], [-4.48, -11.03, 14.2], [-0.0, -9.18, 14.83], [-2.87, -3.15, 14.83], [-1.44, -1.39, 15.31], [-7.18, -1.39, 15.31], [-2.87, -11.5, 16.09], [2.87, -11.5, 16.09], [-1.26, -9.66, 16.72], [-4.14, -3.63, 16.72], [-2.87, -7.81, 17.35], [-5.75, -1.78, 17.35], [-4.31, -11.9, 18.14], [1.44, -11.9, 18.14], [-2.87, -4.11, 18.62], [-0.0, -10.13, 18.62], [-7.36, -2.26, 19.25], [-1.61, -2.26, 19.25], [-8.62, -0.41, 19.88], [-2.87, -0.41, 19.88], [-4.31, -4.67, 20.36], [-1.44, -10.69, 20.36], [-2.95, -8.82, 21.33], [-5.6, -2.62, 20.99], [-9.88, -0.9, 21.73], [-4.06, -0.83, 21.89], [-2.88, -5.08, 22.44], [0.21, -10.85, 22.25], [-4.28, -9.23, 23.64], [1.45, -8.89, 23.21], [-2.66, -1.38, 23.73], [-8.47, -1.37, 23.49], [-1.62, -11.42, 23.93], [4.3, -11.49, 24.14], [-1.69, -11.44, 26.17], [-5.67, -3.73, 24.71], [-3.84, -2.52, 25.66], [-1.14, -7.41, 26.06], [-3.64, -7.67, 25.56], [-5.31, -0.58, 24.92], [1.82, -11.03, 26.27], [0.8, -9.93, 6.87], [0.61, -7.4, 7.6], [-5.15, -7.82, 8.04], [1.87, -4.94, 7.83], [-4.26, -5.42, 7.91], [0.07, -3.27, 8.19], [2.61, -9.97, 8.52], [-7.56, -7.95, 8.96], [-10.07, -1.5, 9.06], [-8.61, -5.98, 9.78], [-5.65, -11.73, 9.71], [-1.3, -3.91, 10.13], [-7.23, -4.28, 10.41], [-8.66, -2.27, 11.02], [-5.8, -8.17, 11.05], [1.56, -6.45, 11.65], [-4.07, -6.32, 11.61], [0.0, -4.52, 12.3], [-5.75, -4.52, 12.3], [-10.06, -2.59, 13.09], [-7.18, -8.62, 13.09], [0.0, -0.83, 13.57], [2.87, -6.85, 13.57], [-7.36, -5.0, 14.2], [-1.61, -5.0, 14.2], [-8.62, -3.15, 14.83], [-5.75, -9.18, 14.83], [-4.31, -7.41, 15.31], [1.44, -7.41, 15.31], [0.0, -5.48, 16.09], [-5.75, -5.48, 16.09], [1.61, -3.63, 16.72], [4.48, -9.66, 16.72], [0.0, -1.78, 17.35], [2.87, -7.81, 17.35], [-1.44, -5.88, 18.14], [-7.18, -5.88, 18.14], [-5.75, -10.13, 18.62], [-8.62, -4.11, 18.62], [1.26, -8.29, 19.25], [-4.48, -8.29, 19.25], [-0.0, -6.44, 19.88], [-5.75, -6.44, 19.88], [4.31, -10.69, 20.36], [1.44, -4.67, 20.36], [-0.01, -2.77, 21.18], [2.87, -8.76, 21.1], [-1.28, -6.96, 21.84], [-7.06, -6.94, 21.75], [-5.62, -10.98, 22.29], [-8.55, -5.0, 22.28], [-1.36, -3.19, 23.27], [-7.02, -3.11, 22.94], [-5.86, -7.5, 23.65], [-0.01, -7.16, 23.83], [1.2, -5.22, 24.09], [-4.55, -5.69, 24.29], [-0.04, -3.55, 25.22], [2.96, -9.68, 24.76], [-7.17, -7.95, 25.83], [-10.0, -1.73, 25.21], [-5.07, -11.28, 25.55], [-8.51, -5.83, 25.59], [-7.17, -3.6, 26.44], [-2.78, -1.34, 37.78], [-1.34, -3.35, 37.93], [-2.78, -3.35, 35.81], [-1.34, -1.34, 35.87], [-2.77, -1.34, 33.85], [-1.34, -3.35, 33.84], [-2.76, -3.34, 31.8], [-1.34, -1.35, 31.83], [-2.78, -1.33, 29.82], [-1.37, -3.36, 29.72], [-2.84, -3.34, 27.62], [-1.33, -1.31, 27.78], [2.97, -9.37, 37.78], [4.41, -11.38, 37.93], [2.97, -11.38, 35.81], [4.41, -9.37, 35.87], [2.97, -9.37, 33.85], [4.41, -11.38, 33.84], [2.95, -11.39, 31.87], [4.39, -9.37, 31.86], [2.97, -9.37, 29.84], [4.41, -11.4, 29.95], [3.06, -11.42, 28.0], [4.43, -9.47, 27.84], [0.1, -5.35, 37.78], [1.53, -7.36, 37.93], [0.1, -7.36, 35.81], [1.53, -5.36, 35.87], [0.1, -5.36, 33.85], [1.53, -7.36, 33.84], [0.09, -7.36, 31.84], [1.51, -5.35, 31.82], [0.06, -5.35, 29.76], [1.55, -7.35, 29.83], [0.18, -7.33, 27.86], [1.54, -5.33, 27.87], [0.1, -1.34, 37.78], [1.53, -3.35, 37.93], [0.1, -3.35, 35.81], [-9.96, -1.34, 35.87], [0.1, -1.34, 33.85], [1.53, -3.35, 33.84], [0.1, -3.35, 31.76], [-9.96, -1.36, 31.83], [0.12, -1.39, 29.81], [1.56, -3.35, 29.64], [-0.1, -3.41, 27.61], [-10.04, -1.28, 27.73], [-5.65, -9.37, 37.78], [-4.21, -11.38, 37.93], [-5.65, -11.38, 35.81], [-4.21, -9.37, 35.87], [-5.65, -9.37, 33.85], [-4.21, -11.38, 33.84], [-5.65, -11.37, 31.9], [-4.2, -9.37, 31.85], [-5.67, -9.38, 29.91], [-4.23, -11.38, 29.95], [-5.67, -11.38, 28.05], [-4.27, -9.41, 27.89], [-8.52, -5.35, 37.78], [-7.08, -7.36, 37.93], [2.97, -7.36, 35.81], [-7.09, -5.36, 35.87], [-8.52, -5.36, 33.85], [-7.08, -7.36, 33.84], [2.96, -7.36, 31.83], [-7.07, -5.36, 31.86], [-8.49, -5.39, 29.9], [-7.06, -7.39, 29.83], [3.05, -7.31, 27.8], [-7.01, -5.39, 27.97], [-8.52, -1.34, 37.78], [-7.08, -3.35, 37.93], [-8.52, -3.35, 35.81], [-7.09, -1.34, 35.87], [-8.52, -1.34, 33.85], [-7.08, -3.35, 33.84], [-8.55, -3.35, 31.79], [-7.08, -1.35, 31.82], [-8.53, -1.33, 29.79], [-7.09, -3.36, 29.86], [-9.28, -3.26, 26.68], [-7.16, -1.45, 27.76], [-2.78, -9.37, 37.78], [-1.34, -11.38, 37.93], [-2.78, -11.38, 35.81], [-1.34, -9.37, 35.87], [-2.77, -9.37, 33.85], [-1.34, -11.38, 33.84], [-2.76, -11.39, 31.86], [-1.33, -9.37, 31.83], [-2.75, -9.37, 29.82], [-1.34, -11.38, 29.84], [-2.94, -11.36, 27.99], [-1.35, -9.31, 27.71], [-5.65, -5.35, 37.78], [-4.21, -7.36, 37.93], [-5.65, -7.36, 35.81], [-4.21, -5.36, 35.87], [-5.65, -5.36, 33.85], [-4.21, -7.36, 33.84], [-5.64, -7.37, 31.83], [-4.18, -5.36, 31.83], [-5.62, -5.34, 29.88], [-4.25, -7.37, 29.83], [-5.68, -7.44, 27.69], [-4.22, -5.41, 27.75], [-5.65, -1.34, 37.78], [-4.21, -3.35, 37.93], [-5.65, -3.35, 35.81], [-4.21, -1.34, 35.87], [-5.65, -1.34, 33.85], [-4.21, -3.35, 33.84], [-5.63, -3.35, 31.86], [-4.23, -1.35, 31.81], [-5.69, -1.34, 29.72], [-4.16, -3.35, 29.82], [-5.57, -3.39, 27.98], [-4.21, -1.29, 27.76], [0.1, -9.37, 37.78], [1.53, -11.38, 37.93], [0.1, -11.38, 35.81], [1.53, -9.37, 35.87], [0.1, -9.37, 33.85], [1.53, -11.38, 33.84], [0.09, -11.39, 31.84], [1.52, -9.37, 31.83], [0.08, -9.37, 29.77], [1.51, -11.37, 29.85], [0.08, -11.33, 27.75], [1.56, -9.28, 27.84], [-2.78, -5.35, 37.78], [-1.34, -7.36, 37.93], [-2.78, -7.36, 35.81], [-1.34, -5.36, 35.87], [-2.77, -5.36, 33.85], [-1.34, -7.36, 33.84], [-2.76, -7.38, 31.84], [-1.34, -5.35, 31.81], [-2.77, -5.39, 29.76], [-1.33, -7.36, 29.81], [-2.89, -7.4, 27.92], [-1.4, -5.41, 27.6]], "relaxed_positions_A": [[-7.82, -3.91, 6.87], [-8.01, -1.38, 7.6], [-2.28, -1.8, 8.04], [-1.0, -10.96, 7.83], [4.36, -11.45, 7.91], [-2.8, -9.29, 8.19], [-6.0, -3.95, 8.52], [-4.69, -1.93, 8.96], [-1.45, -7.52, 9.06], [0.01, -12.0, 9.78], [-2.78, -5.7, 9.71], [-4.18, -9.93, 10.13], [1.39, -10.31, 10.41], [-0.05, -8.29, 11.02], [-2.93, -2.15, 11.05], [-7.06, -0.42, 11.65], [-1.19, -0.3, 11.61], [-2.87, -10.55, 12.3], [2.87, -10.55, 12.3], [-1.44, -8.62, 13.09], [-4.31, -2.59, 13.09], [-2.87, -6.85, 13.57], [-5.75, -0.83, 13.57], [1.26, -11.03, 14.2], [-4.48, -11.03, 14.2], [0.0, -9.18, 14.83], [-2.87, -3.15, 14.83], [-1.44, -1.39, 15.31], [-7.18, -1.39, 15.31], [-2.87, -11.5, 16.09], [2.87, -11.5, 16.09], [-1.26, -9.66, 16.72], [-4.14, -3.63, 16.72], [-2.87, -7.81, 17.35], [-5.75, -1.78, 17.35], [-4.31, -11.9, 18.14], [1.44, -11.9, 18.14], [-2.87, -4.11, 18.62], [0.0, -10.13, 18.62], [-7.36, -2.26, 19.25], [-1.61, -2.26, 19.25], [-8.62, -0.41, 19.88], [-2.87, -0.41, 19.88], [-4.31, -4.67, 20.36], [-1.44, -10.69, 20.36], [-2.95, -8.82, 21.34], [-5.6, -2.62, 20.99], [-9.86, -0.91, 21.74], [-4.06, -0.83, 21.86], [-2.87, -5.07, 22.44], [0.2, -10.87, 22.26], [-4.27, -9.22, 23.61], [1.46, -8.91, 23.21], [-2.69, -1.36, 23.74], [-8.45, -1.4, 23.51], [-1.59, -11.45, 23.95], [4.32, -11.49, 24.11], [-1.64, -11.34, 26.21], [-5.69, -3.75, 24.75], [-3.83, -2.55, 25.73], [-1.16, -7.4, 26.08], [-3.65, -7.66, 25.57], [-5.31, -0.63, 24.98], [1.83, -11.04, 26.25], [0.8, -9.93, 6.87], [0.61, -7.4, 7.6], [-5.15, -7.82, 8.04], [1.87, -4.94, 7.83], [-4.26, -5.42, 7.91], [0.07, -3.27, 8.19], [2.61, -9.97, 8.52], [-7.56, -7.95, 8.96], [-10.07, -1.5, 9.06], [-8.61, -5.98, 9.78], [-5.65, -11.73, 9.71], [-1.3, -3.91, 10.13], [-7.23, -4.28, 10.41], [-8.66, -2.27, 11.02], [-5.8, -8.17, 11.05], [1.56, -6.45, 11.65], [-4.07, -6.32, 11.61], [0.0, -4.52, 12.3], [-5.75, -4.52, 12.3], [-10.06, -2.59, 13.09], [-7.18, -8.62, 13.09], [0.0, -0.83, 13.57], [2.87, -6.85, 13.57], [-7.36, -5.0, 14.2], [-1.61, -5.0, 14.2], [-8.62, -3.15, 14.83], [-5.75, -9.18, 14.83], [-4.31, -7.41, 15.31], [1.44, -7.41, 15.31], [0.0, -5.48, 16.09], [-5.75, -5.48, 16.09], [1.61, -3.63, 16.72], [4.48, -9.66, 16.72], [0.0, -1.78, 17.35], [2.87, -7.81, 17.35], [-1.44, -5.88, 18.14], [-7.18, -5.88, 18.14], [-5.75, -10.13, 18.62], [-8.62, -4.11, 18.62], [1.26, -8.29, 19.25], [-4.48, -8.29, 19.25], [0.0, -6.44, 19.88], [-5.75, -6.44, 19.88], [4.31, -10.69, 20.36], [1.44, -4.67, 20.36], [-0.01, -2.77, 21.19], [2.86, -8.77, 21.1], [-1.28, -6.96, 21.84], [-7.07, -6.95, 21.74], [-5.59, -10.97, 22.27], [-8.54, -5.0, 22.29], [-1.38, -3.18, 23.28], [-7.01, -3.12, 22.95], [-5.86, -7.5, 23.65], [-0.0, -7.19, 23.84], [1.2, -5.24, 24.07], [-4.55, -5.69, 24.26], [-0.04, -3.56, 25.22], [2.98, -9.69, 24.76], [-7.18, -7.96, 25.82], [-10.02, -1.72, 25.2], [-5.08, -11.27, 25.57], [-8.51, -5.82, 25.61], [-7.2, -3.58, 26.47], [-2.78, -1.34, 37.84], [-1.35, -3.35, 37.98], [-2.79, -3.35, 35.87], [-1.35, -1.35, 35.92], [-2.78, -1.35, 33.9], [-1.35, -3.35, 33.9], [-2.76, -3.34, 31.83], [-1.34, -1.36, 31.86], [-2.78, -1.34, 29.82], [-1.37, -3.37, 29.75], [-2.85, -3.36, 27.65], [-1.35, -1.32, 27.78], [2.96, -9.37, 37.84], [4.4, -11.38, 37.98], [2.96, -11.39, 35.87], [4.4, -9.38, 35.92], [2.96, -9.38, 33.9], [4.4, -11.38, 33.9], [2.94, -11.39, 31.93], [4.38, -9.36, 31.9], [2.97, -9.37, 29.86], [4.39, -11.4, 29.97], [3.03, -11.44, 28.01], [4.42, -9.48, 27.86], [0.09, -5.36, 37.84], [1.52, -7.37, 37.98], [0.09, -7.37, 35.87], [1.52, -5.36, 35.92], [0.09, -5.36, 33.9], [1.52, -7.37, 33.9], [0.08, -7.37, 31.88], [1.5, -5.35, 31.86], [0.05, -5.35, 29.78], [1.54, -7.35, 29.85], [0.19, -7.32, 27.86], [1.54, -5.32, 27.89], [0.09, -1.34, 37.84], [1.52, -3.35, 37.98], [0.09, -3.35, 35.87], [-9.97, -1.35, 35.92], [0.09, -1.35, 33.9], [1.52, -3.35, 33.9], [0.09, -3.35, 31.8], [-9.97, -1.35, 31.87], [0.11, -1.4, 29.82], [1.55, -3.36, 29.69], [-0.13, -3.42, 27.61], [-10.04, -1.32, 27.74], [-5.66, -9.37, 37.84], [-4.22, -11.38, 37.98], [-5.66, -11.39, 35.87], [-4.22, -9.38, 35.92], [-5.66, -9.38, 33.9], [-4.22, -11.38, 33.9], [-5.67, -11.36, 31.94], [-4.21, -9.37, 31.89], [-5.68, -9.37, 29.9], [-4.25, -11.38, 29.97], [-5.69, -11.4, 28.06], [-4.27, -9.42, 27.9], [-8.53, -5.36, 37.84], [-7.09, -7.37, 37.98], [2.96, -7.37, 35.87], [-7.1, -5.36, 35.92], [-8.53, -5.36, 33.9], [-7.09, -7.37, 33.9], [2.94, -7.35, 31.86], [-7.09, -5.36, 31.91], [-8.5, -5.39, 29.92], [-7.07, -7.38, 29.86], [3.07, -7.33, 27.8], [-7.01, -5.39, 28.0], [-8.53, -1.34, 37.84], [-7.09, -3.35, 37.98], [-8.53, -3.35, 35.87], [-7.1, -1.35, 35.92], [-8.53, -1.35, 33.9], [-7.09, -3.35, 33.9], [-8.56, -3.34, 31.86], [-7.1, -1.35, 31.86], [-8.55, -1.32, 29.81], [-7.12, -3.35, 29.9], [-9.34, -3.29, 26.63], [-7.15, -1.39, 27.79], [-2.78, -9.37, 37.84], [-1.35, -11.38, 37.98], [-2.79, -11.39, 35.87], [-1.35, -9.38, 35.92], [-2.78, -9.38, 33.9], [-1.35, -11.38, 33.9], [-2.77, -11.39, 31.88], [-1.33, -9.38, 31.86], [-2.77, -9.37, 29.83], [-1.34, -11.37, 29.82], [-2.99, -11.4, 27.97], [-1.36, -9.29, 27.75], [-5.66, -5.36, 37.84], [-4.22, -7.37, 37.98], [-5.66, -7.37, 35.87], [-4.22, -5.36, 35.92], [-5.66, -5.36, 33.9], [-4.22, -7.37, 33.9], [-5.65, -7.36, 31.87], [-4.19, -5.36, 31.88], [-5.63, -5.33, 29.93], [-4.27, -7.37, 29.88], [-5.7, -7.46, 27.71], [-4.25, -5.41, 27.79], [-5.66, -1.34, 37.84], [-4.22, -3.35, 37.98], [-5.66, -3.35, 35.87], [-4.22, -1.35, 35.92], [-5.66, -1.35, 33.9], [-4.22, -3.35, 33.9], [-5.65, -3.35, 31.91], [-4.23, -1.35, 31.86], [-5.7, -1.35, 29.78], [-4.17, -3.35, 29.87], [-5.6, -3.39, 28.03], [-4.24, -1.31, 27.8], [0.09, -9.37, 37.84], [1.52, -11.38, 37.98], [0.09, -11.39, 35.87], [1.52, -9.38, 35.92], [0.09, -9.38, 33.9], [1.52, -11.38, 33.9], [0.08, -11.4, 31.86], [1.51, -9.37, 31.87], [0.09, -9.37, 29.79], [1.51, -11.38, 29.89], [0.16, -11.3, 27.74], [1.57, -9.26, 27.84], [-2.78, -5.36, 37.84], [-1.35, -7.37, 37.98], [-2.79, -7.37, 35.87], [-1.35, -5.36, 35.92], [-2.78, -5.36, 33.9], [-1.35, -7.37, 33.9], [-2.76, -7.39, 31.89], [-1.35, -5.35, 31.85], [-2.78, -5.39, 29.79], [-1.34, -7.37, 29.83], [-2.93, -7.41, 27.96], [-1.41, -5.43, 27.64]], "largest_force_eV_per_A": 0.032}, "notes_on_the_results": {"warnings": ["MgGeP₂'s bare levels, and so the dipole, are those of its partly filled plane, and may be far from a real surface's. So may the line-up, where the crystals hardly bond.", "The joined cell has rearranged, moving an atom of Ge in MgGeP₂ by 2.4 Å and an atom of Ni in NiAl by 1.5 Å, and another search could end elsewhere.", "The crystals have begun to react or mix, and the values include that. These atoms have lost at least half of their shortest bonds to their own crystal, and are bonded to the other: 1 Ge of MgGeP₂ (from P to Ni).", "Alone, the slab of MgGeP₂ has rearranged, moving an atom of P by 1.2 Å. Its bare levels are that slab's, and the work is measured against it."]}, "run_times": ["structure search with the learned potential PET-MAD and D3 (272 atoms): 809 s on 16 vCPUs (AMD EPYC).", "r²SCAN+rVV10 potentials and edges of a bulk crystal in our DFT code (8 atoms): 5 s on 16 vCPUs (AMD EPYC).", "HSE06 band edges of a bulk crystal in our DFT code (8 atoms): 10 s on 16 vCPUs (AMD EPYC).", "r²SCAN+rVV10 relaxation of a slab in our DFT code, 3 runs (128 to 272 atoms): 84 to 1,010 s each on 16 vCPUs (AMD EPYC, Intel Xeon).", "r²SCAN+rVV10 single point of a slab in our DFT code (272 atoms): 627 s on 60 vCPUs (Intel Xeon).", "r²SCAN+rVV10 single point of a slab in our DFT code, 2 runs (128 to 144 atoms): 230 to 340 s each on 16 vCPUs (AMD EPYC, Intel Xeon)."]}